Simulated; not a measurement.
{"formula": "BaLaAs2S6", "space_group": "P2_1/c", "property": "orbital make-up of the electronic states", "method": {"name": "r²SCAN+rVV10, with Löwdin's projections of the states", "program": "our DFT code", "known_error": "In our tests on 61 crystals, our DFT code and VASP agreed within 0.05 eV on a centre and 1 point on a share nine times in ten, but another choice of orbitals often changes a share by 10 to 60% of itself, and typically moves a centre by 0.1 eV, or by 0.3 for an early metal's d and 0.7 for a metal's p."}, "notes": ["Our DFT code projects the states on free atoms' orbitals, made orthogonal by Löwdin's method, and our own script averages over energy, so counts and shares are approximate.", "A shell's centre is the mean energy of the middle 80% of its filled states, over all its element's atoms, and its marks are the means around their 10% and 90% points. Its count includes its share of the bonds, so a formally empty shell has one too.", "Energies are from the valence-band top, and states are counted down to −12 eV, or −17 for Ba 5p, La 5d, As 4s, As 4p and S 3p. A shell may have gaps between its marks, so its centre is a mean and needn't be a level. Weight in a distant band can pull a mark far out, and the centre too.", "The shares of the highest filled and the lowest empty state are means over any states that are degenerate with them. Those within 0.3 eV can differ, since a flatter band nearby can outweigh that state.", "The rest of the states lies in shells that aren't named, such as most elements' outer s, or in no orbital, as between the atoms. Most metals' empty p shells aren't projected on, so their neighbours' counts and shares take in part of that weight.", "The empty d shell of Ba is projected on for the shares, and not for the counts.", "The d shells of Ba and La are wide enough to take in part of the neighbours' states, so their weight in the filled states can be too high.", "The f shell of La is empty in the free atom, so its count is mixed in from other states, and its weight in the filled states depends much on the projection.", "r²SCAN puts the empty f levels of La too low, so their share of the lowest empty states can be too high.", "These states are calculated without spin–orbit coupling, which would split Ba 5p.", "The remaining notes are on the crystal's structure and ground state.", "The gap in r²SCAN+rVV10 is typically 20 to 30% too narrow, by our tests."], "structure": {"cell": {"a": 4.368, "b": 14.414, "c": 15.659, "beta": 93.63}, "sites": [["Ba", "4e", 0.2338, 0.1939, 0.1816], ["La", "4e", 0.2881, 0.1303, 0.9064], ["As", "4e", 0.3423, 0.5431, 0.8042], ["As", "4e", 0.3821, 0.6402, 0.0142], ["S", "4e", 0.1578, 0.0106, 0.0536], ["S", "4e", 0.2394, 0.1685, 0.3869], ["S", "4e", 0.2466, 0.6757, 0.7229], ["S", "4e", 0.2662, 0.7108, 0.4712], ["S", "4e", 0.2942, 0.0989, 0.5949], ["S", "4e", 0.3291, 0.5226, 0.2835]], "relaxed_in": "r²SCAN+rVV10", "starting_structure": "a guess, made by putting other elements into another crystal's structure, and relaxing or resizing it with learned potentials"}, "values": {"filled_shells": {"Ba 5p": {"electrons_per_atom": 6.0, "centre_eV": -12.61, "lower_mark_eV": -13.3, "upper_mark_eV": -11.8}, "La 5d": {"electrons_per_atom": 1.8, "centre_eV": null, "lower_mark_eV": null, "upper_mark_eV": -1.4}, "La 4f": {"electrons_per_atom": 0.2, "centre_eV": -1.84, "lower_mark_eV": -4.4, "upper_mark_eV": -0.7}, "As 4s": {"electrons_per_atom": 1.8, "centre_eV": -10.37, "lower_mark_eV": -14.9, "upper_mark_eV": -2.1}, "As 4p": {"electrons_per_atom": 2.7, "centre_eV": null, "lower_mark_eV": null, "upper_mark_eV": -1.6}, "S 3p": {"electrons_per_atom": 4.6, "centre_eV": -2.71, "lower_mark_eV": -5.8, "upper_mark_eV": -1.0}}, "shares_within_0.3_eV_of_the_valence_band_top_percent": {"S 3p": 70, "As 4p": 12, "As 4s": 9, "La 5d": 2, "Ba 5d": 1, "La 4f": 1, "the rest": 3}, "shares_within_0.3_eV_of_the_conduction_band_bottom_percent": {"As 4p": 37, "S 3p": 21, "Ba 5d": 13, "La 5d": 10, "La 4f": 3, "As 4s": 2, "the rest": 14}, "shares_of_the_highest_filled_state_percent": {"S 3p": 70, "As 4p": 13, "As 4s": 11, "La 5d": 2, "La 4f": 1, "Ba 5d": 1, "the rest": 2}, "shares_of_the_lowest_empty_state_percent": {"As 4p": 43, "S 3p": 19, "Ba 5d": 14, "La 5d": 4, "La 4f": 2, "As 4s": 1, "the rest": 16}}, "ground_state": {"method": "r²SCAN+rVV10", "program": "our DFT code", "energy_above_hull_meV_per_atom": 0, "magnetic_order": "none"}, "notes_on_the_results": {"notes": ["Part of La 5d lies far down, among the s bands, which pull its lower mark down to −12.7 eV, and can pull its centre too, which comes out at −4.01 eV, so neither is given as a value.", "Part of As 4p lies far down, among the s bands, which pull its lower mark down to −12.5 eV, and can pull its centre too, which comes out at −4.80 eV, so neither is given as a value.", "The highest energy at which Ba 5p holds most of the states is −12.41 eV, with no empty range between that and the next filled states."]}, "run_times": {"this_property": ["Our DFT code, r²SCAN+rVV10 single point with density of states, 2 runs (40 atoms, 54 k-points, 208-point k-mesh for the density of states): 4.0 to 4.7 min each on 16 vCPUs (AMD EPYC).", "Of these, the runs added for the analysis of the shells (methods run: r²SCAN+rVV10) used 65 vCPU-minutes.", "Of these, the runs added for the analysis of the band edges (methods run: r²SCAN+rVV10) used 75 vCPU-minutes.", "A calculation may also rest on runs that weren't added for it."]}}